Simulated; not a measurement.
{"property": "nucleation of a metal on a surface: a small cluster, flat against heaped", "metal": "Cu", "atoms": 5, "substrate": "bare InP(110)", "series": ["Cu clusters on bare InP(110), by the number of atoms", "Clusters of 5 atoms on bare InP(110), by the metal", "Clusters of 5 Cu atoms, by the substrate"], "slab": "The slab was cut from the bulk crystal, with 5 atomic layers and a bare, relaxed back. The lowest 2 are held. Its cell has 60 atoms.", "method": "Plane-wave PAW DFT, with a dipole correction, a 2×2 k-mesh shifted off Γ and 0.03 eV of Gaussian smearing, from which the energies are extrapolated to none. r²SCAN+rVV10 (cutoff 450 eV) chose the structures. PBEsol (420 eV) and rev-vdW-DF2 (420 eV) relaxed those again wherever they give a value, with no wider search. All are on r²SCAN+rVV10's lattice. In the DFT code each final energy had a search for lower electronic states with collinear spins, which doesn't try every magnetic order. There is no spin–orbit, zero-point or thermal term, and no vibrations were calculated. The free atom is in each method's lowest state, which needn't be the real atom's.", "search": "The learned potentials PET-MAD-S v1.6.0 and PET-OMat-S v1.0.0 (with D3) and a third one relaxed 550 random, grown and altered starts, some of them as deep as the lone adatom, and any that split or came within 4.3 Å of its periodic image was dropped. r²SCAN+rVV10 at 450 eV on a 1×1 k-mesh shifted off Γ began to relax 50 of their low structures, and went on with 13, of which 5 had the full settings. A potential also chose some of the relaxations' steps, but every structure here ends on DFT's own forces (at most 0.06 eV/Å, or 0.08 in the other relaxed methods).", "definitions": "A cluster is heaped if an atom sits on top of others, or stands over 1.2 Å above one and clearly further from the slab, so an upright one counts. Any other is called flat, and can be tilted, puckered or even three-dimensional. Either may be a saddle. One under which a bond of the slab has parted counts apart, as reacted. Reactions, alloying and defects weren't searched for. But for their difference, the energies are of the lower of flat and heaped, and a positive binding is a gain.", "known_errors": "This method missed our own marks against measurements. In r²SCAN+rVV10, dimers' binding on metals had a median error of 47% (0.09 eV; always guessing the measured median gives 34%), too strong in 6 of 14, with the right sign in 10 of 11 changes over 0.1 eV. Lone atoms' binding, nearly all on metals, had a median error of 26% (0.53 eV; always guessing the measured median gives 15%), too strong in 21 of 26, with the right sign in 48 of 62 changes over 0.1 eV. Whether the flat cluster of six is the lower gave the observed wetting in 50 of 59 pairs, and wrongly said 'wets' in 9 and 'does not wet' in 0, while guessing that metals alone are wetted gets 50. No nitride, silica or passivated face was among these. A search of twice the effort from another seed, on 25 random pairs of this sort, ended over 0.1 eV lower for 8 of 129 structures and as much higher for 1 (by at most 1.2 eV, or 11% of that one's binding against free atoms). It found 6 forms that the first hadn't, and missed 3. With a denser mesh (and a metal one layer thicker) or a wider sheet, the binding per atom of 12 clusters of four against free atoms moved by at most 0.09 eV (2%). Heaped less flat moved by at most 0.11 eV (10% of its mean size), but for one case whose new search missed the lowest heap, by 2.0 eV.", "doubts": ["Some of these results are doubtful; see the notes after them."], "note": "Its heaped form reaches 2.6 Å deeper than the flat one, into the surface or a hollow of it, and so isn't a mound on top.", "energies_eV": {"heaped less flat, for the whole cluster (positive if flat is lower)": {"r²SCAN+rVV10": -0.27, "PBEsol": -0.42, "rev-vdW-DF2": -0.26}, "binding per atom, against lone adatoms": {"r²SCAN+rVV10": 0.5, "PBEsol": 0.46, "rev-vdW-DF2": 0.54}, "binding of the last atom, against a lone adatom": {"r²SCAN+rVV10": 0.35, "PBEsol": 0.24, "rev-vdW-DF2": 0.34}, "energy per atom over the bulk metal": {"r²SCAN+rVV10": 0.88, "PBEsol": 0.81, "rev-vdW-DF2": 0.75}, "binding per atom, against free atoms": {"r²SCAN+rVV10": 3.25, "PBEsol": 3.27, "rev-vdW-DF2": 2.84}, "binding against two clusters, of 3 and 2 atoms": {"r²SCAN+rVV10": 0.37, "PBEsol": 0.45, "rev-vdW-DF2": 0.26}}, "agreement_on_the_sign": {"heaped less flat, for the whole cluster (positive if flat is lower)": "all 3 methods agree", "binding per atom, against lone adatoms": "all 3 methods agree"}, "reacted_over_the_lowest_intact_in_r²SCAN+rVV10_eV": -1.81, "structures_in_r²SCAN+rVV10": {"surface_cell_ang": [[12.49, 0.0], [0.0, 11.77]], "flat": {"shape": "planar", "raised_atoms": 0, "distances_between_neighbours_ang": [2.31, 2.31, 2.39, 2.39, 2.41, 2.41], "each_atom's_nearest_in_the_slab_ang": ["P 2.18", "P 2.25, In 2.58", "In 2.68", "P 2.18", "P 2.25, In 2.58"], "heights_over_the_clean_slab's_highest_atom_but_H_ang": [0.88, 1.04, 1.42, 0.88, 1.04], "largest_move_of_a_slab_atom_but_H_ang": 0.38, "bader_charge_e": -0.02, "atoms'_Hirshfeld_moments_muB": [0.0, 0.1, 0.1, 0.0, 0.1], "moment_of_the_cell_muB": 1.0, "highest_filled_and_lowest_empty_level_on_the_mesh_from_the_vacuum_eV": [-4.7, -4.38], "binding_within_the_cluster_lifted_off_and_frozen_eV": 8.48, "binding_of_that_frozen_cluster_to_the_slab_eV": 7.5, "distance_to_its_periodic_image_ang": 8.3, "atoms_from_its_middle_ang": ["Cu -2.09 -1.13 -0.17", "Cu 2.01 1.17 -0.01", "Cu 0.00 -0.10 0.37", "Cu 2.09 -1.13 -0.17", "Cu -2.01 1.17 -0.01"], "nearest_slab_atoms_ang": ["P -2.12 -3.08 -1.15", "P 2.13 -3.08 -1.15", "P -2.11 3.19 -0.99", "P 2.11 3.19 -1.00", "In -4.16 1.53 -1.38", "In 4.16 1.54 -1.39", "In 0.00 1.77 -1.55", "In 2.07 -1.58 -3.31", "In -2.07 -1.59 -3.31"]}, "heaped": {"shape": "three-dimensional", "raised_atoms": 1, "distances_between_neighbours_ang": [2.29, 2.41, 2.51, 2.57, 2.85], "each_atom's_nearest_in_the_slab_ang": ["P 2.32, P 2.43, P 2.47", "P 2.20", "P 2.19", "P 2.24, In 2.49", "P 2.40, In 2.67"], "heights_over_the_clean_slab's_highest_atom_but_H_ang": [-1.7, 0.67, 0.78, 1.11, 0.69], "largest_move_of_a_slab_atom_but_H_ang": 0.98, "bader_charge_e": 0.47, "atoms'_Hirshfeld_moments_muB": [0.0, 0.0, 0.0, 0.0, 0.0], "moment_of_the_cell_muB": -1.0, "highest_filled_and_lowest_empty_level_on_the_mesh_from_the_vacuum_eV": [-4.73, -4.08], "binding_within_the_cluster_lifted_off_and_frozen_eV": 6.81, "binding_of_that_frozen_cluster_to_the_slab_eV": 9.45, "distance_to_its_periodic_image_ang": 7.6, "atoms_from_its_middle_ang": ["Cu 0.17 1.38 -2.01", "Cu -2.71 -1.01 0.36", "Cu -0.32 -0.81 0.47", "Cu 0.66 1.23 0.80", "Cu 2.20 -0.79 0.39"], "nearest_slab_atoms_ang": ["P 0.05 -2.79 -0.42", "P -4.07 -2.59 -0.35", "P 0.24 3.07 -0.41", "P 4.00 -2.25 -0.22", "P -1.85 0.20 -2.64", "P 2.22 0.18 -2.72", "In 2.67 1.65 -0.61", "In -1.93 1.41 -0.21", "In 0.14 -1.42 -2.66", "In 0.23 4.52 -2.50", "P 0.19 3.15 -4.70", "In -3.96 -1.32 -2.60", "In -2.11 -3.97 -0.99", "In 2.26 -3.87 -0.96"]}, "reacted": {"shape": "three-dimensional", "distances_between_neighbours_ang": [2.41, 2.43, 2.47, 2.47], "each_atom's_nearest_in_the_slab_ang": ["P 2.31, P 2.34, P 2.36", "P 2.30, P 2.30, P 2.39", "P 2.30, P 2.32, P 2.40, P 2.45", "P 2.29, P 2.37, P 2.37", "P 2.22, P 2.28, P 2.48"], "heights_over_the_clean_slab's_highest_atom_but_H_ang": [-1.39, -2.36, -2.26, -0.45, -0.82], "slab_bonds_parted": {"In–P": 5}, "largest_move_of_a_slab_atom_but_H_ang": 3.43, "bader_charge_e": 1.32, "atoms'_Hirshfeld_moments_muB": [0.1, 0.1, 0.1, 0.1, 0.0], "moment_of_the_cell_muB": 1.0, "highest_filled_and_lowest_empty_level_on_the_mesh_from_the_vacuum_eV": [-4.35, -4.16], "distance_to_its_periodic_image_ang": 6.7, "atoms_from_its_middle_ang": ["Cu -1.55 -1.25 0.07", "Cu 2.07 -0.22 -0.90", "Cu 2.68 2.18 -0.81", "Cu 0.51 -0.42 1.00", "Cu -3.71 -0.29 0.64"], "nearest_slab_atoms_ang": ["P -5.47 0.88 1.31", "P -3.57 -2.11 -0.73", "P 2.49 0.72 1.15", "P 2.68 0.88 -2.83", "P 4.52 3.55 -0.82", "P -1.54 0.74 1.24", "P 0.76 3.47 -0.97", "P 0.52 -2.03 -0.73", "In 0.52 -0.65 -3.02", "In -1.62 -3.82 -0.85", "In 0.57 -3.02 2.31", "In 0.63 2.41 2.01", "In -3.49 2.49 2.14", "In 4.80 -0.22 0.92", "P 4.73 -2.14 -0.77", "In 4.70 -0.70 -2.93"]}}, "lone_adatom": {"binding_against_the_free_atom_eV": {"r²SCAN+rVV10": 2.75, "PBEsol": 2.81, "rev-vdW-DF2": 2.3}, "in_r²SCAN+rVV10": {"each_atom's_nearest_in_the_slab_ang": ["P 2.31, P 2.37, P 2.51"], "heights_over_the_clean_slab's_highest_atom_but_H_ang": [-2.14], "largest_move_of_a_slab_atom_but_H_ang": 0.83, "bader_charge_e": 0.19, "atoms'_Hirshfeld_moments_muB": [0.0], "moment_of_the_cell_muB": 1.0, "highest_filled_and_lowest_empty_level_on_the_mesh_from_the_vacuum_eV": [-4.79, -3.99]}}, "free_atom's_unpaired_electrons": {"r²SCAN+rVV10": 1.0, "PBEsol": 1.0, "rev-vdW-DF2": 1.0, "HSE06+D3(BJ)": 1.0}, "bulk_metal_cohesive_energy_eV": {"r²SCAN+rVV10": 4.14, "PBEsol": 4.08, "rev-vdW-DF2": 3.6}, "clean_slab_in_r²SCAN+rVV10": {"band_edges_from_the_vacuum_on_a_2x2_mesh_through_Gamma_eV": [-5.41, -4.07]}, "other_runs": "Those of the lone adatom, the clean slab and the other references are in this pair's record of two atoms, and each smaller cluster's in its own.", "notes_on_the_results": {"doubts": ["The lone adatom lies 2.1 Å below the slab's highest atom but H, and so in the surface or a hollow of it.", "An atom of the heaped cluster of 4 lies 1.7 Å below the slab's highest atom but H, and so in the surface or a hollow of it.", "Under the heaped cluster, a slab atom over 4.5 Å away moved by 0.7 Å, so its energy may include a change of the surface itself.", "An atom of the heaped cluster lies 1.7 Å below the slab's highest atom but H, and so in the surface or a hollow of it.", "In r²SCAN+rVV10 the lone adatom has sunk into the surface, while 4 of the 5 atoms of the cluster that the energies use lie over 1.5 Å higher. So its bindings against lone adatoms include the cost of bringing those up, and don't say how atoms bind when they meet on top of the surface.", "The lowest cluster of 2 lies at another depth than this size's, by over 1.5 Å. So a binding that counts from such a one includes a change of place, and can be large and of either sign.", "The lone adatom is only metastable. A separate search found one that stretches or opens a bond of the surface, and is more strongly bound by 0.18 eV in r²SCAN+rVV10 (6% of its binding).", "With 2, 3, 4 and 5 Cu a reacted structure lies lower in r²SCAN+rVV10, so the intact ones that the energies use are only metastable."]}, "run_times": ["relaxations with a learned potential, and not DFT, 5 runs (65 atoms): 1 to 19 s each on one shared H100.", "search for a cluster's structures on the learned potential PET-MAD-S v1.6.0 (65 atoms): 355 s on 8 vCPUs (Intel Xeon).", "search for a cluster's structures on the learned potential PET-OMat-S v1.0.0 (65 atoms): 414 s on 8 vCPUs (AMD EPYC).", "r²SCAN+rVV10 points of a first look at a cluster, in the DFT code, 10 runs (65 atoms): 72 to 279 s each on 8 vCPUs (AMD EPYC, Intel Xeon).", "r²SCAN+rVV10 points of a first look at a cluster (first steps chosen on PET-MAD-S v1.6.0, corrected to them), in the DFT code, 8 runs (65 atoms): 98 to 432 s each on 8 vCPUs (AMD EPYC, Intel Xeon).", "r²SCAN+rVV10 points of a first look at a cluster (first steps chosen on PET-OMat-S v1.0.0, corrected to them), in the DFT code, 15 runs (65 atoms): 90 to 476 s each on 8 vCPUs (AMD EPYC, Intel Xeon).", "r²SCAN+rVV10 points that relax a cluster (first steps chosen on PET-OMat-S v1.0.0, corrected to them), in the DFT code, 6 runs (65 atoms): 101 to 349 s each on 8 vCPUs (AMD EPYC, Intel Xeon).", "r²SCAN+rVV10 points that relax a cluster (first steps chosen on PET-MAD-S v1.6.0, corrected to them), in the DFT code, 4 runs (65 atoms): 132 to 229 s each on 8 vCPUs (AMD EPYC, Intel Xeon).", "r²SCAN+rVV10 points that relax a cluster, with the search for lower states (first steps chosen on PET-OMat-S v1.0.0, corrected to them), in the DFT code, 2 runs (65 atoms): 407 to 538 s each on 16 vCPUs (AMD EPYC, Intel Xeon).", "r²SCAN+rVV10 points that relax a cluster, with the search for lower states (first steps chosen on PET-MAD-S v1.6.0, corrected to them), in the DFT code, 3 runs (65 atoms): 211 to 439 s each on 16 vCPUs (AMD EPYC, Intel Xeon).", "search for a cluster's structures at the lone adatom's depth, on the learned potential PET-MAD-S v1.6.0, 3 runs (65 atoms): 119 to 148 s each on 16 vCPUs (Intel Xeon).", "search for a cluster's structures at the lone adatom's depth, on the learned potential PET-OMat-S v1.0.0, 3 runs (65 atoms): 102 to 110 s each on 16 vCPUs (AMD EPYC, Intel Xeon).", "r²SCAN+rVV10 points of a first look at a cluster (first steps chosen on PET-MAD-S v1.6.0, corrected to them), in the DFT code, 9 runs (65 atoms): 21 to 34 s each on one H100.", "r²SCAN+rVV10 points of a first look at a cluster (first steps chosen on PET-OMat-S v1.0.0, corrected to them), in the DFT code, 8 runs (65 atoms): 17 to 36 s each on one H100.", "r²SCAN+rVV10 points that relax a cluster (first steps chosen on PET-MAD-S v1.6.0, corrected to them), in the DFT code (65 atoms): 53 s on one H100.", "PBEsol points that relax a cluster, with the search for lower states (first steps chosen on PET-OMat-S v1.0.0, corrected to them), in the DFT code (65 atoms): 132 s on 16 vCPUs (AMD EPYC).", "rev-vdW-DF2 points that relax a cluster, with the search for lower states (first steps chosen on PET-OMat-S v1.0.0, corrected to them), in the DFT code (65 atoms): 162 s on 16 vCPUs (AMD EPYC).", "r²SCAN+rVV10 single points of a cluster lifted off its slab, with the search for lower states, in the DFT code, 2 runs (5 atoms): 51 to 96 s each on 8 vCPUs (AMD EPYC, Intel Xeon).", "PBEsol points that relax a cluster, with the search for lower states (first steps chosen on PET-MAD-S v1.6.0, corrected to them), in the DFT code (65 atoms): 249 s on 16 vCPUs (Intel Xeon).", "rev-vdW-DF2 points that relax a cluster, with the search for lower states (first steps chosen on PET-MAD-S v1.6.0, corrected to them), in the DFT code (65 atoms): 212 s on 16 vCPUs (AMD EPYC).", "r²SCAN+rVV10 points that relax a cluster, with the search for lower states, in the DFT code (65 atoms): 73 s on one H100."]}